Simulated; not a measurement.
{"property": "how strain changes a point defect's energies", "host": "wurtzite AlN", "formula": "AlN", "defect": "Hf on a site of Al paired with a vacancy of Al", "symbol": "Hf_Al–v_Al", "method": "Plane-wave PAW DFT, in a supercell of 300 sites with one k-point at Γ, Gaussian smearing of 0.01 eV and no symmetry, at 0 K and without vibrations, dispersion or spin–orbit coupling. Each charge starts from its own lowest site, structure and spin, which a search of many sites, rebonded shapes and random moves had found in r²SCAN and HSE06, without strain and with an older build. HSE06 relaxed the atoms to 0.005 eV/Å without strain, and to 0.01 at each strain of the series. DD-r²SCAN and r²SCAN each moved the atoms again, without strain. Each method has its own lattice and elastic constants, and its cutoff's middle is 510 eV in HSE06, 570 eV in DD-r²SCAN and 570 eV in r²SCAN. DD-r²SCAN is a dielectric-dependent global hybrid on r²SCAN, whose 23.6% of exact exchange is the inverse of r²SCAN's optical permittivity. G₀W₀ gives only the slope of the host's gap, on r²SCAN's orbitals and lattice and among 6×6×2 k-points, and warned that its gap or screening isn't converged. Each relaxed cell was searched for lower electronic states, with an open shell's net spin held. A strained one starts from the unstrained structure and magnetic order, so another form may come lower under strain. Dipoles come from the stress less the perfect supercell's, averaged over the defect's own symmetry. Charged formation energies have Kumagai and Oba's correction, with r²SCAN's static permittivity and its slope in the strain. Their dipoles take the band edge's own slope, in place of the program's estimated offset.", "known_error": "Against measurements, and as a share of their mean size, HSE06 missed the volumes of 12 dopants in Si, Ge, GaAs and diamond by 20% on average, the pressure shifts of 16 levels in Si, Ge, GaAs and InP by 19%, and the traceless dipoles of 6 defects in Si and diamond by 26%, with every clear sign right. Most of those levels' shifts are largely the band's own. No other host was checked, and so no oxide or nitride.", "definitions": "Strain and stress are positive in tension. The conventional cell's a lies along x and its b in the plane of x and y, and tensors are listed as xx, yy, zz, yz, xz and xy. The elastic dipole is minus the formation energy's slope in the strain, with the atoms' chemical potentials fixed. The relaxation volume is that energy's slope in the pressure, where 1 Å³ is 6.24 meV/GPa. It's the crystal's change of volume at a fixed number of sites. An atom's listed neighbours are only its nearest, and may leave out bonds that are over about a tenth longer. So these volumes and the series leave out the new site that a vacancy's atom may take elsewhere, which its formation volume and enthalpy would include. A charged defect's values depend on where its electrons go, and have the Fermi level tied to the valence band's top unless they name the conduction band. Where a strain splits either edge, dipoles and slopes take its mean, while the series takes the highest valence state and the lowest conduction one. Under biaxial strain the crystal is a film on the named plane with a free face, and under uniaxial stress a bar along the named direction with free sides, both by linear elasticity. Slopes are for the printed orientation under each equivalent plane or direction. The series takes at each sign the one that lowers the energy most, as if the defect could turn. Each charge is oriented and turned by itself, so the difference of two charges' printed slopes needn't be a level's. The values hold only for the printed form and its copies under the host's symmetry. Any form on an unlike site or along an unlike bond (basal instead of along c, or the reverse) wasn't strained, though it can lie close in energy and have slopes of the other sign.", "notes": ["By the search it can also take the charge +1 and +2, at which it wasn't strained."], "host_crystal": {"space_group": "P6_3mc", "a_b_c_Å": {"HSE06": [3.105, 3.105, 4.968], "DD-r²SCAN": [3.094, 3.094, 4.951], "r²SCAN": [3.107, 3.107, 4.979]}, "volume_per_atom_Å3": {"HSE06": 10.37, "DD-r²SCAN": 10.26, "r²SCAN": 10.41}, "bulk_modulus_GPa": {"HSE06": 212, "DD-r²SCAN": 220, "r²SCAN": 210}, "elastic_constants_in_HSE06_GPa": {"C11": 406, "C12": 140, "C13": 110, "C33": 381, "C44": 123, "C66": 133}, "band_gap_eV": {"HSE06": 5.62, "DD-r²SCAN": 6.79, "r²SCAN": 4.91}, "gap_under_pressure_meV_per_GPa": {"HSE06": 43.7, "DD-r²SCAN": 43.8, "r²SCAN": 42.1, "G₀W₀": 47.5}, "dipole_to_add_per_unit_charge_for_the_conduction_band_in_HSE06_eV": [12.2, 12.2, 4.4, 0.0, 0.0, 0.0]}, "states": [{"charge": 0, "net_spin_μB": 2, "structure_in_HSE06": {"point_group_within_0.04_Å": "m", "in_words": "One Hf has 4 N at 1.95 to 2.19 Å and 1 N at 2.58 Å, and lies 0.36 Å from a site of Al, which in the perfect crystal has 4 neighbours at a mean 1.89 Å. A site of Al, which in the perfect crystal has 4 neighbours at a mean 1.89 Å, is empty, with 4 N at 2.02 to 2.16 Å from its middle. The largest moments, in μB, are 0.73 on N and 0.73 on N.", "nearest_atoms_Å": ["Hf 0.74 -0.43 1.06", "N -0.95 0.55 0.95", "N 0.97 -0.56 -1.51", "N 2.52 0.54 0.78", "N 0.79 -2.46 0.78", "N -2.52 -0.60 -1.73", "N -0.74 2.48 -1.73", "N 0.82 -0.47 3.25"]}, "Bader_charges_and_volumes_in_HSE06": "Hf +2.41 e and 11.2 Å³; the perfect host's Al +2.48 e and 3.7 Å³; the perfect host's N -2.48 e and 17.0 Å³", "elastic_dipole_eV": {"HSE06": [18.6, 18.9, 3.4, 1.4, -2.4, 0.3], "DD-r²SCAN": [19.2, 19.5, 3.3, 1.5, -2.6, 0.3], "r²SCAN": [17.6, 18.0, 3.7, 1.4, -2.4, 0.3]}, "relaxation_volume_Å3": {"HSE06": 9.8, "DD-r²SCAN": 9.7, "r²SCAN": 9.5}, "slopes_of_the_formation_energy": {"meV_per_%_of_biaxial_strain": {"(0 0 1)": {"HSE06": -355, "DD-r²SCAN": -368, "r²SCAN": -335}}, "meV_per_%_of_strain_under_uniaxial_stress": {"[1 0 0], [0 1 0]": {"HSE06": -124, "DD-r²SCAN": -129, "r²SCAN": -117}, "[1 1 0]": {"HSE06": -131, "DD-r²SCAN": -136, "r²SCAN": -125}}}}, {"charge": -1, "net_spin_μB": 1, "structure_in_HSE06": {"point_group_within_0.04_Å": "1", "in_words": "One Hf has 3 N at 1.93 to 2.06 Å, 1 N at 2.22 Å and 1 N at 2.54 Å, and lies 0.39 Å from a site of Al, which in the perfect crystal has 4 neighbours at a mean 1.89 Å. A site of Al, which in the perfect crystal has 4 neighbours at a mean 1.89 Å, is empty, with 4 N at 2.04 to 2.16 Å from its middle. The largest moments, in μB, are 0.72 on N.", "nearest_atoms_Å": ["Hf 0.74 0.43 1.05", "N -0.92 -0.55 1.05", "N 0.99 0.56 -1.47", "N 2.53 -0.55 0.79", "N 0.79 2.46 0.79", "N -2.45 0.55 -1.68", "N -0.74 -2.48 -1.71", "N 0.83 0.48 3.27"]}, "Bader_charges_and_volumes_in_HSE06": "Hf +2.41 e and 11.3 Å³", "elastic_dipole_eV": {"HSE06": [23.6, 22.6, -4.1, -1.4, -2.0, -0.6], "DD-r²SCAN": [24.4, 23.4, -4.3, -1.5, -2.1, -0.7], "r²SCAN": [22.7, 21.3, -4.0, -1.3, -1.8, -0.1]}, "relaxation_volume_Å3": {"HSE06": 9.7, "DD-r²SCAN": 9.6, "r²SCAN": 9.3}, "relaxation_volume_with_the_Fermi_level_at_the_conduction_band_Å3": {"HSE06": 2.7, "DD-r²SCAN": 2.6, "r²SCAN": 2.6}, "slopes_of_the_formation_energy": {"meV_per_%_of_biaxial_strain": {"(0 0 1)": {"HSE06": -485, "DD-r²SCAN": -502, "r²SCAN": -461}}, "meV_per_%_of_strain_under_uniaxial_stress": {"[1 0 0]": {"HSE06": -179, "DD-r²SCAN": -185, "r²SCAN": -173}, "[1 1 0]": {"HSE06": -162, "DD-r²SCAN": -168, "r²SCAN": -159}, "[0 1 0]": {"HSE06": -176, "DD-r²SCAN": -183, "r²SCAN": -161}}}}, {"charge": -2, "net_spin_μB": 0, "structure_in_HSE06": {"point_group_within_0.1_Å": "m", "in_words": "One Hf has 3 N at 1.92 to 2.06 Å, 1 N at 2.25 Å and 1 N at 2.48 Å, and lies 0.43 Å from a site of Al, which in the perfect crystal has 4 neighbours at a mean 1.89 Å. A site of Al, which in the perfect crystal has 4 neighbours at a mean 1.89 Å, is empty, with 4 N at 2.05 to 2.18 Å from its middle. The host's other largest moves are N by 0.34 Å.", "nearest_atoms_Å": ["Hf 0.74 0.43 1.03", "N -0.92 -0.53 1.14", "N 1.00 0.58 -1.43", "N 2.54 -0.56 0.81", "N 0.78 2.48 0.81", "N -0.73 -2.43 -1.66", "N -2.47 0.58 -1.66", "N 0.84 0.48 3.28"]}, "Bader_charges_and_volumes_in_HSE06": "Hf +2.41 e and 11.3 Å³", "elastic_dipole_eV": {"HSE06": [28.2, 29.7, -11.9, -1.2, -2.1, -1.3], "DD-r²SCAN": [29.1, 30.8, -12.2, -1.3, -2.2, -1.4], "r²SCAN": [27.5, 29.1, -12.3, -1.1, -2.0, -1.4]}, "relaxation_volume_Å3": {"HSE06": 10.3, "DD-r²SCAN": 10.2, "r²SCAN": 9.9}, "relaxation_volume_with_the_Fermi_level_at_the_conduction_band_Å3": {"HSE06": -3.7, "DD-r²SCAN": -3.8, "r²SCAN": -3.5}, "slopes_of_the_formation_energy": {"meV_per_%_of_biaxial_strain": {"(0 0 1)": {"HSE06": -648, "DD-r²SCAN": -668, "r²SCAN": -633}}, "meV_per_%_of_strain_under_uniaxial_stress": {"[1 0 0], [1 1 0]": {"HSE06": -220, "DD-r²SCAN": -227, "r²SCAN": -216}, "[0 1 0]": {"HSE06": -250, "DD-r²SCAN": -259, "r²SCAN": -246}}}}], "levels": [{"transition": "(0/-1)", "above_the_valence_band_eV": {"HSE06": 1.99, "DD-r²SCAN": 2.58, "r²SCAN": 1.46}, "growth_of_its_distance_from_the_valence_band_meV_per_GPa": {"HSE06": -1, "DD-r²SCAN": 0, "r²SCAN": -1}, "growth_of_its_distance_from_the_conduction_band_meV_per_GPa": {"HSE06": 44, "DD-r²SCAN": 44, "r²SCAN": 43}}, {"transition": "(-1/-2)", "above_the_valence_band_eV": {"HSE06": 2.46, "DD-r²SCAN": 3.06, "r²SCAN": 1.99}, "growth_of_its_distance_from_the_valence_band_meV_per_GPa": {"HSE06": 3, "DD-r²SCAN": 3, "r²SCAN": 4}, "growth_of_its_distance_from_the_conduction_band_meV_per_GPa": {"HSE06": 40, "DD-r²SCAN": 40, "r²SCAN": 38}}], "agreement_of_the_methods": "Each of the defect's volumes and slopes has 3 methods. Of the 17 that aren't close to zero, they agree on every sign, and their range is a median 5% of the largest size.", "series_in_HSE06": {"hydrostatic_pressure": {"volume_change_%": [-1.5, 0.0, 1.5], "pressure_GPa": [3.27, 0.0, -3.08], "band_gap_eV": [5.761, 5.623, 5.485], "charge_0": {"change_in_formation_energy_meV": [190, 0, -199], "mean_distance_from_Hf_to_its_3_nearest_N_Å": [2.012, 2.016, 2.021], "mean_distance_from_an_empty_site_of_Al_to_its_neighbours_Å": [2.06, 2.089, 2.118]}, "charge_-1": {"change_in_formation_energy_meV": [188, 0, -197], "mean_distance_from_Hf_to_its_3_nearest_N_Å": [2.008, 2.014, 2.019], "mean_distance_from_an_empty_site_of_Al_to_its_neighbours_Å": [2.066, 2.094, 2.121]}, "charge_-2": {"change_in_formation_energy_meV": [197, 0, -207], "mean_distance_from_Hf_to_its_3_nearest_N_Å": [2.008, 2.013, 2.018], "mean_distance_from_an_empty_site_of_Al_to_its_neighbours_Å": [2.081, 2.107, 2.133]}, "(0/-1)_above_the_valence_band_eV": [1.992, 1.994, 1.996], "(-1/-2)_above_the_valence_band_eV": [2.473, 2.463, 2.454]}, "biaxial_strain_on_(0 0 1)": {"strain_%": [-2.0, -1.0, 0.0, 1.0, 2.0], "stress_GPa": [-10.51, -5.05, 0.0, 4.65, 8.92], "volume_change_per_unit_strain": 1.42, "band_gap_eV": [6.014, 5.84, 5.623, 5.405, 5.189], "rise_of_the_valence_top_beyond_its_mean_slope_meV": [28, -2, 0, -4, -15], "charge_0": {"change_in_formation_energy_meV": [631, 338, 0, -367, -752], "mean_distance_from_Hf_to_its_3_nearest_N_Å": [1.993, 2.005, 2.016, 2.029, 2.041], "mean_distance_from_an_empty_site_of_Al_to_its_neighbours_Å": [2.027, 2.059, 2.089, 2.119, 2.149]}, "charge_-1": {"change_in_formation_energy_meV": [883, 475, 0, -491, -990], "mean_distance_from_Hf_to_its_3_nearest_N_Å": [1.99, 2.002, 2.014, 2.026, 2.038], "mean_distance_from_an_empty_site_of_Al_to_its_neighbours_Å": [2.033, 2.063, 2.094, 2.124, 2.154]}, "charge_-2": {"change_in_formation_energy_meV": [1202, 645, 0, -647, -1292], "mean_distance_from_Hf_to_its_3_nearest_N_Å": [1.989, 2.001, 2.013, 2.025, 2.037], "mean_distance_from_an_empty_site_of_Al_to_its_neighbours_Å": [2.051, 2.078, 2.107, 2.136, 2.165]}, "(0/-1)_above_the_valence_band_eV": [2.246, 2.131, 1.994, 1.87, 1.755], "(-1/-2)_above_the_valence_band_eV": [2.783, 2.633, 2.463, 2.307, 2.162]}, "uniaxial_stress_along_[1 0 0]_unless_another_is_named": {"strain_%": [-1.0, 0.0, 1.0], "stress_GPa": [-3.53, 0.0, 3.35], "volume_change_per_unit_strain": 0.51, "band_gap_eV": [5.698, 5.623, 5.544], "charge_0": {"direction": ["[1 0 0]", null, "[1 1 0]"], "change_in_formation_energy_meV": [116, 0, -138], "mean_distance_from_Hf_to_its_3_nearest_N_Å": [2.012, 2.016, 2.02], "mean_distance_from_an_empty_site_of_Al_to_its_neighbours_Å": [2.081, 2.089, 2.104]}, "charge_-1": {"direction": ["[1 1 0]", null, "[1 0 0]"], "change_in_formation_energy_meV": [154, 0, -184], "mean_distance_from_Hf_to_its_3_nearest_N_Å": [2.009, 2.014, 2.018], "mean_distance_from_an_empty_site_of_Al_to_its_neighbours_Å": [2.083, 2.094, 2.103]}, "charge_-2": {"direction": ["[1 0 0]", null, "[0 1 0]"], "change_in_formation_energy_meV": [214, 0, -255], "mean_distance_from_Hf_to_its_3_nearest_N_Å": [2.009, 2.013, 2.018], "mean_distance_from_an_empty_site_of_Al_to_its_neighbours_Å": [2.097, 2.107, 2.117]}, "(0/-1)_above_the_valence_band_eV": [2.033, 1.994, 1.948], "(-1/-2)_above_the_valence_band_eV": [2.523, 2.463, 2.392]}}, "run_times": ["HSE06 relaxation and search for lower states of the perfect supercell, in the DFT code (300 atoms): 30 s on one H100.", "HSE06 relaxation and search for lower states, in the DFT code, 3 runs (299 atoms): 35 to 47 s each on one H100.", "HSE06 relaxations and searches for lower states under strain of the perfect supercell, in the DFT code, 5 runs (300 atoms): 50 to 97 s each on one H200.", "HSE06 relaxations and searches for lower states under strain, in the DFT code, 3 runs (299 atoms): 218 to 328 s each on one H100.", "DD-r²SCAN relaxation and search for lower states of the perfect supercell, in the DFT code (300 atoms): 43 s on one H200.", "DD-r²SCAN relaxation and search for lower states, in the DFT code, 3 runs (299 atoms): 47 to 51 s each on one H100.", "r²SCAN relaxation and search for lower states of the perfect supercell, in the DFT code (300 atoms): 66 s on 16 vCPUs (AMD EPYC).", "r²SCAN relaxation and search for lower states, in the DFT code, 3 runs (299 atoms): 295 to 386 s each on 16 vCPUs (Intel Xeon)."]}